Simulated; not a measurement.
{"material": "F-43m AlAs(110) on F-43m BAs(110)", "family": "junctions of semiconductors and insulators", "design": {"substrate": "BAs", "film": "AlAs", "fit": 1}, "method": "One abrupt interface between two stoichiometric slabs in vacuum, at 0 K, with the film strained to the substrate. Indices are on the axes of each space group's standard setting. Each crystal was relaxed beforehand in r²SCAN+rVV10 in VASP. The learned potential PET-MAD ranked its faces and endings, and with D3 chose the arrangement, and but for magnetic metals and some other magnets set the film's thinning and inner displacements and each slab's far face, which DFT holds as they are. r²SCAN+rVV10 in our DFT code (PAW, 480 eV, dipole correction) relaxed up to 6 Å on each side of the interface, and the same atoms of each slab alone, for up to three pairs of endings. The values are those of the pair with the highest work of separation less the cost of its two cuts, which is the potential's less what the bare slabs gain in DFT. Band edges are those of the unstrained bulk crystals in HSE06, plus any spin–orbit shift from r²SCAN in VASP, lined up by the atoms' potentials in each slab's middle, and followed to the interface along any field there.", "check_against_measurements": {"summary": "The valence offsets were compared with published measurements on 103 pairs, whatever face was measured, and the conduction offsets on 40, many of them derived from measured gaps. They were 0.91 and 0.93 eV off (root mean square). Half of the valence offsets were within 0.38 eV, but 19 missed by over 1 eV, and the worst by 3.9 eV. Sorted afterwards, those with a face that is said to be made neutral by a partly filled plane, or with a warning of a field, did no better than predicting no change, and those with a gap of over 6 eV were about 1.2 eV off. The work and the dipole are unchecked. About a fifth of the library was added after this comparison: most of its magnets, ordered alloys and semimetals, every crystal of over 24 atoms, and those with Pr, Nd or a noble gas.", "properties": {"valence offset": {"bar": "missed, with a mean error in a change of 0.92 eV, against a bar of 0.35 and 1.76 for predicting no change", "least_change_taken_as_resolved": "0.95 eV"}, "conduction offset": {"bar": "missed, with a mean error in a change of 0.70 eV, against a bar of 0.35 and 1.42 for predicting no change", "least_change_taken_as_resolved": "0.95 eV"}}}, "known_limit": "Our DFT code often warns that a k-mesh, which is shifted off Γ, lacks the crystal's symmetry. For 107 bulk crystals with that warning, the HSE06 gaps were within 0.1 eV of VASP's. Its effect on the slabs is untested.", "warnings": ["Nothing tests how far the two crystals would react in time, or whether this interface could be grown. Other faces, endings or oxygen contents can give very different values."], "substrate": {"formula": "BAs", "space_group": "F-43m", "lattice_lengths_A": [4.78, 4.78, 4.78], "face": "(110)", "cells_in_the_ending": 1, "outer_planes_before_relaxing": "BAs, BAs at 1.7 Å", "on_the_relaxed_bare_face": "each element's outermost atom lies at a depth of 0.0 Å for As and 0.5 Å for B", "hse06_gap_eV": 1.75, "r2scan_rvv10_gap_without_spin_orbit_coupling_eV": 1.34, "spin_orbit_coupling_included": true, "bare_ionisation_energy_eV": 5.45, "bare_electron_affinity_eV": 3.69}, "film": {"formula": "AlAs", "space_group": "F-43m", "lattice_lengths_A": [5.667, 5.667, 5.667], "face": "(110)", "cells_in_the_ending": 1, "outer_planes_before_relaxing": "AlAs, AlAs at 2.0 Å", "on_the_relaxed_bare_face": "each element's outermost atom lies at a depth of 0.0 Å for As and 0.7 Å for Al", "note": "The lattice lengths are the unstrained crystal's, and the bare levels the strained film's.", "hse06_gap_eV": 1.98, "r2scan_rvv10_gap_without_spin_orbit_coupling_eV": 1.76, "spin_orbit_coupling_included": true, "bare_ionisation_energy_eV": 5.63, "bare_electron_affinity_eV": 3.65}, "fit": "3 cells of AlAs(110) on 4 of BAs(110), with [1-1-2] along [1-10], in 64.6 Å² and 166 atoms; the film is strained by −2.6% and −2.6% in the plane and +1.7% along its normal", "values": {"valence_offset_eV": -0.91, "conduction_offset_eV": -0.68, "work_of_separation_J_per_m2": 1.16, "shortest_distance_across_A": 2.07, "interface_dipole_eV": -0.73, "alignment": "staggered (type II), with the lower conduction edge in AlAs and the higher valence edge in BAs"}, "standard_errors": {}, "definitions": {"valence_offset_eV": "The film's valence edge less the substrate's.", "conduction_offset_eV": "The film's conduction edge less the substrate's.", "work_of_separation_J_per_m2": "The energy to part the interface into two relaxed slabs, with the film still strained.", "shortest_distance_across_A": "The shortest distance between an atom of the substrate and one of the film.", "interface_dipole_eV": "How far joining raises the film's levels against the substrate's, from where a common vacuum level puts them."}, "search": ["the learned potential PET-MAD, with D3's dispersion, relaxed 32 placings, and has a work of separation of 1.20 J/m² for this one", "BAs ends, before relaxing and in one cell of its face, in BAs, BAs at 1.7 Å", "AlAs ends, before relaxing and in one cell of its face, in AlAs, AlAs at 2.0 Å"], "other_endings": [], "bonding": "shortest distance across 2.07 Å (Al–B, the film's atom first); contacts within 1.17 times their covalent radii and 0.7 Å of both atoms' shortest: Al–B 3.1 per nm² at 2.07–2.23 Å, As–B 3.1 per nm² at 2.09–2.12 Å, As–As 3.1 per nm² at 2.41–2.69 Å, Al–As 3.1 per nm² at 2.44–2.56 Å", "structure": {"cell_A": [[6.761, 0.0, 0.0], [0.0, 9.561, 0.0], [0.0, 0.0, 53.76]], "symbols": "B As B As B As B As B As B As B As B As B As B As B As B As B As B As B As B As B As B As B As B As B As B As B As B As B As B As B As B As B As B As B As B As B As B As B As B As B As B As B As B As B As B As B As B As B As B As B As B As B As B As B As B As B As B As B As B As Al As Al As Al As Al As Al As Al As Al As Al As Al As Al As Al As Al As Al As Al As Al As Al As Al As Al As Al As Al As Al As Al As Al As Al As Al As Al As Al As", "substrate_atoms": 112, "positions_from_the_learned_potential_A": [[1.69, 2.12, 7.13], [6.76, 1.12, 6.61], [6.76, 4.78, 8.43], [1.69, 3.61, 8.45], [1.69, 2.38, 10.15], [0.0, 1.19, 10.13], [0.0, 0.0, 11.82], [1.69, 3.59, 11.82], [1.69, 2.39, 13.51], [0.0, 1.2, 13.51], [0.0, 0.0, 15.2], [1.69, 3.59, 15.2], [1.69, 2.39, 16.9], [0.0, 1.2, 16.9], [0.0, 4.78, 18.59], [1.69, 3.59, 18.59], [1.69, 2.39, 20.28], [0.0, 1.2, 20.28], [0.0, 0.0, 21.97], [1.69, 3.59, 21.97], [1.69, 2.39, 23.66], [0.0, 1.2, 23.66], [6.75, 0.03, 25.35], [1.71, 3.55, 25.37], [1.67, 2.33, 27.11], [6.75, 1.18, 27.11], [0.17, 9.43, 28.7], [1.53, 3.77, 28.64], [1.69, 6.9, 7.13], [6.76, 5.9, 6.61], [6.76, 9.56, 8.43], [1.69, 8.39, 8.45], [1.69, 7.16, 10.15], [0.0, 5.97, 10.13], [0.0, 4.78, 11.82], [1.69, 8.37, 11.82], [1.69, 7.17, 13.51], [0.0, 5.98, 13.51], [0.0, 4.78, 15.2], [1.69, 8.37, 15.2], [1.69, 7.17, 16.9], [0.0, 5.98, 16.9], [0.0, 9.56, 18.59], [1.69, 8.37, 18.59], [1.69, 7.17, 20.28], [0.0, 5.98, 20.28], [0.0, 4.78, 21.97], [1.69, 8.37, 21.97], [1.69, 7.17, 23.66], [0.0, 5.98, 23.66], [0.02, 4.73, 25.31], [1.67, 8.41, 25.32], [1.71, 7.19, 26.95], [0.0, 5.98, 26.91], [6.54, 4.92, 28.66], [1.85, 8.25, 28.73], [5.07, 2.12, 7.13], [3.38, 1.12, 6.61], [3.38, 4.78, 8.43], [5.07, 3.61, 8.45], [5.07, 2.38, 10.15], [3.38, 1.19, 10.13], [3.38, 0.0, 11.82], [5.07, 3.59, 11.82], [5.07, 2.39, 13.51], [3.38, 1.2, 13.51], [3.38, 0.0, 15.2], [5.07, 3.59, 15.2], [5.07, 2.39, 16.9], [3.38, 1.2, 16.9], [3.38, 4.78, 18.59], [5.07, 3.59, 18.59], [5.07, 2.39, 20.28], [3.38, 1.2, 20.28], [3.38, 0.0, 21.97], [5.07, 3.59, 21.97], [5.07, 2.39, 23.66], [3.38, 1.2, 23.66], [3.37, 0.02, 25.37], [5.08, 3.56, 25.35], [5.03, 2.41, 27.1], [3.41, 1.15, 27.15], [3.56, 9.36, 28.79], [4.88, 3.74, 28.71], [5.07, 6.9, 7.13], [3.38, 5.9, 6.61], [3.38, 9.56, 8.43], [5.07, 8.39, 8.45], [5.07, 7.16, 10.15], [3.38, 5.97, 10.13], [3.38, 4.78, 11.82], [5.07, 8.37, 11.82], [5.07, 7.17, 13.51], [3.38, 5.98, 13.51], [3.38, 4.78, 15.2], [5.07, 8.37, 15.2], [5.07, 7.17, 16.9], [3.38, 5.98, 16.9], [3.38, 9.56, 18.59], [5.07, 8.37, 18.59], [5.07, 7.17, 20.28], [3.38, 5.98, 20.28], [3.38, 4.78, 21.97], [5.07, 8.37, 21.97], [5.07, 7.17, 23.66], [3.38, 5.98, 23.66], [3.39, 4.75, 25.31], [5.06, 8.4, 25.31], [5.09, 7.11, 26.89], [3.36, 6.02, 26.91], [3.19, 4.99, 28.63], [5.3, 8.15, 28.61], [3.73, 2.51, 46.44], [1.65, 3.43, 47.15], [0.73, 2.78, 44.98], [5.2, 3.55, 44.83], [4.08, 2.76, 42.81], [1.79, 3.53, 42.86], [0.72, 2.77, 40.8], [5.2, 3.55, 40.8], [4.1, 2.77, 38.76], [1.82, 3.55, 38.76], [0.72, 2.77, 36.73], [5.2, 3.55, 36.73], [4.06, 2.77, 34.77], [1.82, 3.59, 34.73], [0.67, 2.66, 32.83], [5.22, 3.56, 32.82], [4.06, 2.92, 30.84], [1.8, 3.74, 31.03], [5.99, 8.88, 46.44], [3.91, 0.24, 47.15], [2.99, 9.15, 44.98], [0.69, 0.36, 44.83], [6.34, 9.13, 42.81], [4.04, 0.34, 42.86], [2.97, 9.15, 40.8], [0.69, 0.36, 40.8], [6.35, 9.15, 38.76], [4.07, 0.36, 38.76], [2.97, 9.15, 36.73], [0.69, 0.36, 36.73], [6.31, 9.09, 34.76], [4.06, 0.37, 34.71], [3.0, 9.15, 32.68], [0.68, 0.26, 32.74], [6.36, 0.36, 30.62], [3.96, 0.55, 30.69], [1.48, 5.7, 46.44], [6.16, 6.62, 47.15], [5.24, 5.97, 44.98], [2.95, 6.73, 44.83], [1.83, 5.95, 42.81], [6.3, 6.72, 42.86], [5.23, 5.96, 40.8], [2.94, 6.73, 40.8], [1.85, 5.96, 38.76], [6.32, 6.73, 38.76], [5.23, 5.96, 36.73], [2.94, 6.73, 36.73], [1.89, 6.01, 34.62], [6.33, 6.7, 34.61], [5.26, 5.95, 32.5], [2.99, 6.77, 32.52], [2.2, 6.21, 30.24], [6.33, 6.34, 30.22]], "relaxed_positions_A": [[1.69, 2.12, 7.13], [6.76, 1.12, 6.61], [6.76, 4.78, 8.43], [1.69, 3.61, 8.45], [1.69, 2.38, 10.15], [0.0, 1.19, 10.13], [0.0, 0.0, 11.82], [1.69, 3.59, 11.82], [1.69, 2.39, 13.51], [0.0, 1.2, 13.51], [0.0, 0.0, 15.2], [1.69, 3.59, 15.2], [1.69, 2.39, 16.9], [0.0, 1.2, 16.9], [0.0, 4.78, 18.59], [1.69, 3.59, 18.59], [1.69, 2.39, 20.28], [0.0, 1.2, 20.28], [0.0, 0.0, 21.97], [1.69, 3.59, 21.97], [1.69, 2.39, 23.66], [0.0, 1.2, 23.66], [6.75, 0.04, 25.36], [1.71, 3.55, 25.37], [1.67, 2.35, 27.12], [6.74, 1.19, 27.11], [0.15, 9.45, 28.71], [1.52, 3.77, 28.66], [1.69, 6.9, 7.13], [6.76, 5.9, 6.61], [6.76, 9.56, 8.43], [1.69, 8.39, 8.45], [1.69, 7.16, 10.15], [0.0, 5.97, 10.13], [0.0, 4.78, 11.82], [1.69, 8.37, 11.82], [1.69, 7.17, 13.51], [0.0, 5.98, 13.51], [0.0, 4.78, 15.2], [1.69, 8.37, 15.2], [1.69, 7.17, 16.9], [0.0, 5.98, 16.9], [0.0, 9.56, 18.59], [1.69, 8.37, 18.59], [1.69, 7.17, 20.28], [0.0, 5.98, 20.28], [0.0, 4.78, 21.97], [1.69, 8.37, 21.97], [1.69, 7.17, 23.66], [0.0, 5.98, 23.66], [0.02, 4.74, 25.32], [1.67, 8.4, 25.33], [1.7, 7.2, 26.97], [-0.0, 5.98, 26.94], [6.53, 4.91, 28.69], [1.85, 8.27, 28.74], [5.07, 2.12, 7.13], [3.38, 1.12, 6.61], [3.38, 4.78, 8.43], [5.07, 3.61, 8.45], [5.07, 2.38, 10.15], [3.38, 1.19, 10.13], [3.38, 0.0, 11.82], [5.07, 3.59, 11.82], [5.07, 2.39, 13.51], [3.38, 1.2, 13.51], [3.38, 0.0, 15.2], [5.07, 3.59, 15.2], [5.07, 2.39, 16.9], [3.38, 1.2, 16.9], [3.38, 4.78, 18.59], [5.07, 3.59, 18.59], [5.07, 2.39, 20.28], [3.38, 1.2, 20.28], [3.38, 0.0, 21.97], [5.07, 3.59, 21.97], [5.07, 2.39, 23.66], [3.38, 1.2, 23.66], [3.37, 0.02, 25.37], [5.07, 3.56, 25.36], [5.03, 2.42, 27.1], [3.42, 1.16, 27.14], [3.57, 9.37, 28.79], [4.86, 3.74, 28.73], [5.07, 6.9, 7.13], [3.38, 5.9, 6.61], [3.38, 9.56, 8.43], [5.07, 8.39, 8.45], [5.07, 7.16, 10.15], [3.38, 5.97, 10.13], [3.38, 4.78, 11.82], [5.07, 8.37, 11.82], [5.07, 7.17, 13.51], [3.38, 5.98, 13.51], [3.38, 4.78, 15.2], [5.07, 8.37, 15.2], [5.07, 7.17, 16.9], [3.38, 5.98, 16.9], [3.38, 9.56, 18.59], [5.07, 8.37, 18.59], [5.07, 7.17, 20.28], [3.38, 5.98, 20.28], [3.38, 4.78, 21.97], [5.07, 8.37, 21.97], [5.07, 7.17, 23.66], [3.38, 5.98, 23.66], [3.39, 4.76, 25.32], [5.07, 8.4, 25.32], [5.09, 7.12, 26.9], [3.36, 6.01, 26.93], [3.19, 5.01, 28.67], [5.29, 8.17, 28.62], [3.74, 2.5, 46.48], [1.66, 3.41, 47.2], [0.74, 2.76, 45.02], [5.21, 3.53, 44.88], [4.09, 2.74, 42.85], [1.8, 3.51, 42.91], [0.72, 2.76, 40.85], [5.2, 3.53, 40.85], [4.1, 2.76, 38.81], [1.82, 3.53, 38.81], [0.72, 2.76, 36.77], [5.2, 3.53, 36.77], [4.08, 2.76, 34.79], [1.83, 3.58, 34.78], [0.69, 2.64, 32.87], [5.25, 3.56, 32.85], [4.07, 2.91, 30.88], [1.82, 3.72, 31.05], [5.99, 8.87, 46.48], [3.91, 0.23, 47.2], [2.99, 9.14, 45.02], [0.7, 0.34, 44.88], [6.34, 9.12, 42.85], [4.05, 0.33, 42.91], [2.98, 9.13, 40.85], [0.69, 0.35, 40.85], [6.36, 9.13, 38.81], [4.08, 0.35, 38.81], [2.98, 9.13, 36.77], [0.69, 0.35, 36.77], [6.3, 9.08, 34.79], [4.05, 0.36, 34.74], [2.99, 9.13, 32.7], [0.67, 0.23, 32.77], [6.38, 0.42, 30.64], [3.95, 0.55, 30.7], [1.49, 5.68, 46.48], [6.17, 6.6, 47.2], [5.25, 5.95, 45.02], [2.95, 6.72, 44.88], [1.84, 5.93, 42.85], [6.3, 6.7, 42.91], [5.23, 5.95, 40.85], [2.95, 6.72, 40.85], [1.85, 5.95, 38.81], [6.33, 6.72, 38.81], [5.23, 5.95, 36.77], [2.95, 6.72, 36.77], [1.89, 6.0, 34.65], [6.32, 6.69, 34.66], [5.28, 5.95, 32.52], [2.99, 6.75, 32.56], [2.21, 6.24, 30.25], [6.37, 6.33, 30.26]], "largest_force_eV_per_A": 0.012}, "run_times": ["structure search with the learned potential PET-MAD and D3 (166 atoms): 331 s on 16 vCPUs (AMD EPYC).", "r²SCAN+rVV10 potentials and edges of a bulk crystal in our DFT code, 2 runs (2 atoms): 4 s each on 16 vCPUs (AMD EPYC).", "HSE06 band edges of a bulk crystal in our DFT code, 2 runs (2 atoms): 6 to 8 s each on 16 vCPUs (AMD EPYC, Intel Xeon).", "r²SCAN+rVV10 relaxation of a slab in our DFT code, 3 runs (54 to 166 atoms): 57 to 546 s each on 16 vCPUs (AMD EPYC).", "r²SCAN+rVV10 single point of a slab in our DFT code, 3 runs (54 to 166 atoms): 23 to 139 s each on 16 vCPUs (AMD EPYC)."]}